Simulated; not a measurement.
{"series": "Thermal ALD on Ni(111) with O2 and then H2", "what_changes": "the metal's precursor", "about": "These values are gathered from the members' own records, and the series may have further members that aren't given here. A pair of members is compared in the methods that have both. The methods disagree on it if two put it in opposite orders, each by more than any stated margin, and it's otherwise too close to tell if one is within that margin. Signs are counted likewise. A percentage is null where the mean size is within the margin. Agreement between methods doesn't show that they're right.", "quantities": [{"quantity": "the lowest temperature at which the film grows, limited or not, in K", "methods_and_checks": ["Our own mean-field simulations of thermal ALD on one face of the film, every 25 °C from 50 to 650 °C, with rate constants from plane-wave DFT: rev-vdW-DF2's structures and vibrations, and each functional's single points. Doses are 10 Pa of the precursor for 2 s and 100 Pa of each co-reactant for 10 s. optB88-vdW is close kin to rev-vdW-DF2, and RPBE has no dispersion, which can give a molecule a false barrier to landing. The model has only the film's own surface and buries free carbon only where a quantity says so, so it can miss the decomposition that ends a real window. It assumes that by-products never return, so that an uphill cycle can run, that a dose of Si or B limits itself, and that just one layer of a compound film can react in a cycle, and mixes freely. It also assumes that H and a co-reactant's own species don't crowd the precursor's, though in DFT's layers they do. Many windows rest on that, so a note gives rev-vdW-DF2's value with shared crowding where it differs. Each cycle has its own list of steps, whose choice can change a carbon-bearing precursor's growth hundreds of times, and decide whether there is any. A full layer can jam, since a step's products need their whole size in it, which can give a false lack of growth. Growth can be very sensitive to those sizes: making one residue 7% smaller cut one cycle's a hundredfold, and giving fragments that differ only in H their own sizes, in place of one, moved some onsets by over 200 K, in several functionals alike. Growth counts as the film's where it's near its composition, the precursor doesn't go on depositing with its residues, and no one foreign solid stays favoured, with over one atom a nm² of its foreign elements on the face, through all the doses (in unlimited growth, the precursor's) of the last cycle, or of most of the last ones where they swing. One usually is after some dose, so a real film may be impure. Growth doesn't count as self-limited where a longer dose of the precursor, or of a co-reactant with Al or Zn, was found to raise the deposit steeply, to several layers. All four functionals put every checked deposition from a halide, a carbonyl or RuO4 too far uphill, by about half of its enthalpy's mean size, so a lack of growth, or etching, may be false even where they agree. This model missed our pass mark against published processes (70% of each outcome right, and temperatures within 50 K, better than guessing their median and 75% in order). So did an earlier version, whose cases guided its changes. It ran at its own doses, on flat faces, and is fitted to no case, but wasn't built blind to any. Growth counted, self-limited or not, at any temperature that the paper tried, unless one foreign solid stayed favoured. The figures are rev-vdW-DF2's. Its new cases are too few for a pass. Of 6 processes that grew the metal, it grew it in 3, but all of those are just old cases with one more dose. In 6 that grew an oxide or a nitride, it grew no metal, but nothing else either. For 7 precursors, its temperatures of decomposition were a mean 219 K from the published ones (42% of the absolute temperature; +162 K with its sign), or 120 K (23%; +40 K) if their carbon can become graphite, against 85 K for guessing their median. Many of the published ones are only upper bounds, and one is disputed. On the old cases, which are no test of the changes, it grew the metal in 19 of the 24 that did (RPBE in 4, and rev-vdW-DF2 in 2 if every adsorbate crowds every other), and wrongly in 3 of the 11 that didn't. It was off by 78 K (16%; +58 K) in 18 lowest reported temperatures of growth, against 47 K for guessing, and by 267 K (50%; +255 K) in 8 of decomposition, or 126 K (24%; +37 K) with graphite, against 86 K. Temperatures outside 50 to 650 °C count as those ends, and without graphite 9 of the 15 precursors didn't decompose below 650 °C. Most of the processes that grew the metal burn the ligands of Ru, Rh or Ir, and none confirms the model's growth from a chloride, or of a silicide or an aluminide. The model also missed our pass mark on published processes for Co, Cu, Ni, Pt, W and four nitrides, with no silicide or aluminide among them. They were listed beforehand, but the model was then changed after runs on closely related cycles, and a few weren't calculated. In rev-vdW-DF2 it grew the metal in 13 of 15 that did (7 if every adsorbate crowds every other, and 4 in RPBE), though two of those were only a Cu precursor's own decomposition. The count stayed at 13 until more of nitrogen's steps were added, which made it 14, but that came after these results had been seen, so the gain is no test. It grew the metal in just 2 of 12 more that had been set aside as poorer tests. It grew a conducting nitride in 2 of 10 that did, and only from 450 °C. Of 28 that gave an oxide, another nitride or nothing, it wrongly grew the conductor in 11 (4 with that crowding), and nothing in 14. With O₂ or O₃ as the only co-reactant, all 12 processes of Co, Cu, Ni and W really gave oxides, but it gave the metal in 7. It was off by a mean 122 K (23% of the absolute temperature; +89 K with its sign) in 11 lowest reported temperatures of growth, most of all on the nitrides, against 79 K for guessing their median. In 11 temperatures of decomposition, many only bounds and none on Cu or Ni, it was off by 264 K (51%; +264 K), or 135 K (26%; +84 K) with graphite, against 66 K. Those figures count as 650 °C the 2 that didn't grow below that, and the 7 that didn't decompose (1 with graphite)."], "members": [{"member": "Ni(CH2CHCH2)2", "note": "None up to 923 K in RPBE. With shared crowding, 423 K. The cycles already deposit from 348 K in r²SCAN+rVV10 (solid NiO), and only the favouring of that solid keeps this from counting. How much of it would form wasn't calculated. At 175 °C rev-vdW-DF2 favours solid C after Ni(CH2CHCH2)2, by 1.19 eV an atom; and NiO after O2, by 0.48 eV an atom. The model keeps such atoms on top, for another dose to remove, so a real film may be less pure, or that solid. With no Hubbard U, rev-vdW-DF2 forms NiO from its elements with a static energy of -1.50 eV, 40% less in size than r²SCAN+rVV10's -2.51, so it may miss an oxide. The precursor's carbon has no sink in the model's main runs, so any that stays shuts the face, and limits the growth by assumption. A lack of deposition by the precursor alone, or a window's upper end, is therefore no sign that it's stable. In the other limit, if its carbon can also become graphite with no barrier, which may be too easy, the precursor alone first goes on depositing at 150 °C in rev-vdW-DF2. Only bare C atoms and chains become graphite, so any other fragments can jam the face, and delay that by over 100 K. NiO leaves as fast as its vapour pressure in the model allows at 550 to 650 °C in RPBE. That rate is an upper bound, and the pressure can be several powers of ten off, so any etching, onset or end of growth there is unsure.", "rev-vdW-DF2": 348.0, "r²SCAN+rVV10": 373.0, "optB88-vdW": 373.0}, {"member": "Ni(CH2CHCH2)Cp", "note": "None up to 923 K in RPBE. With shared crowding, 548 K. The cycles already deposit from 348 K in rev-vdW-DF2 (solid C), 348 K in r²SCAN+rVV10 (solid C) and 373 K in optB88-vdW (solid C), and only the favouring of that solid keeps this from counting. How much of it would form wasn't calculated. At 300 °C rev-vdW-DF2 favours solid C after Ni(CH2CHCH2)Cp, by 0.96 eV an atom; and NiO after O2, by 0.41 eV an atom. The model keeps such atoms on top, for another dose to remove, so a real film may be less pure, or that solid. With no Hubbard U, rev-vdW-DF2 forms NiO from its elements with a static energy of -1.50 eV, 40% less in size than r²SCAN+rVV10's -2.51, so it may miss an oxide. The precursor's carbon has no sink in the model's main runs, so any that stays shuts the face, and limits the growth by assumption. A lack of deposition by the precursor alone, or a window's upper end, is therefore no sign that it's stable. In the other limit, if its carbon can also become graphite with no barrier, which may be too easy, the precursor alone first goes on depositing at 300 °C in rev-vdW-DF2. Only bare C atoms and chains become graphite, so any other fragments can jam the face, and delay that by over 100 K. NiO leaves as fast as its vapour pressure in the model allows at 550 to 650 °C in RPBE. That rate is an upper bound, and the pressure can be several powers of ten off, so any etching, onset or end of growth there is unsure.", "rev-vdW-DF2": 398.0, "r²SCAN+rVV10": 373.0, "optB88-vdW": 498.0}, {"member": "Ni(CO)4", "note": "Perhaps lower in rev-vdW-DF2, optB88-vdW and RPBE. With shared crowding, 398 K. The cycles already deposit from 323 K in r²SCAN+rVV10 (solid NiO), and only the favouring of that solid keeps this from counting. How much of it would form wasn't calculated. At 75 °C rev-vdW-DF2 favours solid NiO after O2, by 0.54 eV an atom. The model keeps such atoms on top, for another dose to remove, so a real film may be less pure, or that solid. With no Hubbard U, rev-vdW-DF2 forms NiO from its elements with a static energy of -1.50 eV, 40% less in size than r²SCAN+rVV10's -2.51, so it may miss an oxide. The precursor's carbon has no sink in the model's main runs, so any that stays shuts the face, and limits the growth by assumption. A lack of deposition by the precursor alone, or a window's upper end, is therefore no sign that it's stable. In the other limit, if its carbon can also become graphite with no barrier, which may be too easy, the precursor alone first goes on depositing at 75 °C in rev-vdW-DF2. Only bare C atoms and chains become graphite, so any other fragments can jam the face, and delay that by over 100 K. NiO leaves as fast as its vapour pressure in the model allows at 550 to 650 °C in RPBE. That rate is an upper bound, and the pressure can be several powers of ten off, so any etching, onset or end of growth there is unsure. Near or below the simulated amounts of O*, DFT's layers rebuild the face or react, so their saturation is unsure, and a real face may go on reacting.", "rev-vdW-DF2": 323.0, "r²SCAN+rVV10": 373.0, "optB88-vdW": 323.0, "RPBE": 323.0}, {"member": "Ni(EtCp)2", "note": "None up to 923 K in RPBE. With shared crowding, 373 K. The cycles already deposit from 373 K in rev-vdW-DF2 (solid C), and only the favouring of that solid keeps this from counting. How much of it would form wasn't calculated. At 275 °C rev-vdW-DF2 favours solid C after Ni(EtCp)2, by 1.00 eV an atom; and NiO after O2, by 0.42 eV an atom. The model keeps such atoms on top, for another dose to remove, so a real film may be less pure, or that solid. With no Hubbard U, rev-vdW-DF2 forms NiO from its elements with a static energy of -1.50 eV, 40% less in size than r²SCAN+rVV10's -2.51, so it may miss an oxide. The precursor's carbon has no sink in the model's main runs, so any that stays shuts the face, and limits the growth by assumption. A lack of deposition by the precursor alone, or a window's upper end, is therefore no sign that it's stable. In the other limit, if its carbon can also become graphite with no barrier, which may be too easy, the precursor alone first goes on depositing at 350 °C in rev-vdW-DF2. Only bare C atoms and chains become graphite, so any other fragments can jam the face, and delay that by over 100 K. NiO leaves as fast as its vapour pressure in the model allows at 550 to 650 °C in RPBE. That rate is an upper bound, and the pressure can be several powers of ten off, so any etching, onset or end of growth there is unsure. At 75 °C in optB88-vdW the cycles don't settle, but swing, and their mean is given. Such swings need the model's uniform layer, and may not be real.", "rev-vdW-DF2": 398.0, "r²SCAN+rVV10": 398.0, "optB88-vdW": 398.0}, {"member": "Ni(Me-amd)2", "note": "None up to 923 K in RPBE. With shared crowding, 548 K. The cycles already deposit from 398 K in rev-vdW-DF2 (solid C) and 398 K in optB88-vdW (solid C), and only the favouring of that solid keeps this from counting. How much of it would form wasn't calculated. At 275 °C rev-vdW-DF2 favours solid C after Ni(Me-amd)2, by 0.73 eV an atom; and NiO after O2, by 0.42 eV an atom. The model keeps such atoms on top, for another dose to remove, so a real film may be less pure, or that solid. With no Hubbard U, rev-vdW-DF2 forms NiO from its elements with a static energy of -1.50 eV, 40% less in size than r²SCAN+rVV10's -2.51, so it may miss an oxide. The precursor's carbon has no sink in the model's main runs, so any that stays shuts the face, and limits the growth by assumption. A lack of deposition by the precursor alone, or a window's upper end, is therefore no sign that it's stable. In the other limit, if its carbon can also become graphite with no barrier, which may be too easy, the precursor alone first goes on depositing at 300 °C in rev-vdW-DF2. Only bare C atoms and chains become graphite, so any other fragments can jam the face, and delay that by over 100 K. NiO leaves as fast as its vapour pressure in the model allows at 550 to 650 °C in RPBE. That rate is an upper bound, and the pressure can be several powers of ten off, so any etching, onset or end of growth there is unsure. At 100 and 150 °C in r²SCAN+rVV10 the cycles don't settle, but swing, and their mean is given. Such swings need the model's uniform layer, and may not be real.", "rev-vdW-DF2": 423.0, "r²SCAN+rVV10": 423.0, "optB88-vdW": 423.0}, {"member": "Ni(acac)2", "note": "None up to 923 K in RPBE. With shared crowding, 423 K. The cycles already deposit from 373 K in r²SCAN+rVV10 (solid C) and 373 K in optB88-vdW (solid C), and only the favouring of that solid keeps this from counting. How much of it would form wasn't calculated. At 250 °C rev-vdW-DF2 favours solid C after Ni(acac)2, by 0.91 eV an atom; and NiO after O2, by 0.43 eV an atom. The model keeps such atoms on top, for another dose to remove, so a real film may be less pure, or that solid. With no Hubbard U, rev-vdW-DF2 forms NiO from its elements with a static energy of -1.50 eV, 40% less in size than r²SCAN+rVV10's -2.51, so it may miss an oxide. The precursor's carbon has no sink in the model's main runs, so any that stays shuts the face, and limits the growth by assumption. A lack of deposition by the precursor alone, or a window's upper end, is therefore no sign that it's stable. In the other limit, if its carbon can also become graphite with no barrier, which may be too easy, the precursor alone first goes on depositing at 225 °C in rev-vdW-DF2. Only bare C atoms and chains become graphite, so any other fragments can jam the face, and delay that by over 100 K. NiO leaves as fast as its vapour pressure in the model allows at 550 to 650 °C in RPBE. That rate is an upper bound, and the pressure can be several powers of ten off, so any etching, onset or end of growth there is unsure.", "rev-vdW-DF2": 373.0, "r²SCAN+rVV10": 398.0, "optB88-vdW": 398.0}, {"member": "Ni(dmap)2", "note": "None up to 923 K in RPBE. With shared crowding, 473 K. The cycles already deposit from 373 K in r²SCAN+rVV10 (solid C) and 373 K in optB88-vdW (solid C), and only the favouring of that solid keeps this from counting. How much of it would form wasn't calculated. At 225 °C rev-vdW-DF2 favours solid C after Ni(dmap)2, by 0.92 eV an atom; and NiO after O2, by 0.45 eV an atom. The model keeps such atoms on top, for another dose to remove, so a real film may be less pure, or that solid. With no Hubbard U, rev-vdW-DF2 forms NiO from its elements with a static energy of -1.50 eV, 40% less in size than r²SCAN+rVV10's -2.51, so it may miss an oxide. The precursor's carbon has no sink in the model's main runs, so any that stays shuts the face, and limits the growth by assumption. A lack of deposition by the precursor alone, or a window's upper end, is therefore no sign that it's stable. In the other limit, if its carbon can also become graphite with no barrier, which may be too easy, the precursor alone first goes on depositing at 150 °C in rev-vdW-DF2. Only bare C atoms and chains become graphite, so any other fragments can jam the face, and delay that by over 100 K. NiO leaves as fast as its vapour pressure in the model allows at 550 to 650 °C in RPBE. That rate is an upper bound, and the pressure can be several powers of ten off, so any etching, onset or end of growth there is unsure.", "rev-vdW-DF2": 373.0, "r²SCAN+rVV10": 398.0, "optB88-vdW": 398.0}, {"member": "Ni(iPr-dad)2", "note": "None up to 923 K in RPBE. With shared crowding, 548 K. The cycles already deposit from 473 K in rev-vdW-DF2 (solid C), 448 K in r²SCAN+rVV10 (solid C) and 473 K in optB88-vdW (solid C), and only the favouring of that solid keeps this from counting. How much of it would form wasn't calculated. The model keeps such atoms on top, for another dose to remove, so a real film may be less pure, or that solid. With no Hubbard U, rev-vdW-DF2 forms NiO from its elements with a static energy of -1.50 eV, 40% less in size than r²SCAN+rVV10's -2.51, so it may miss an oxide. The precursor's carbon has no sink in the model's main runs, so any that stays shuts the face, and limits the growth by assumption. A lack of deposition by the precursor alone, or a window's upper end, is therefore no sign that it's stable. In the other limit, if its carbon can also become graphite with no barrier, which may be too easy, the precursor alone first goes on depositing at 200 °C in rev-vdW-DF2. Only bare C atoms and chains become graphite, so any other fragments can jam the face, and delay that by over 100 K. NiO leaves as fast as its vapour pressure in the model allows at 550 to 650 °C in RPBE. That rate is an upper bound, and the pressure can be several powers of ten off, so any etching, onset or end of growth there is unsure.", "rev-vdW-DF2": 498.0, "r²SCAN+rVV10": 498.0, "optB88-vdW": 523.0}, {"member": "Ni(tmeda)Cl2", "note": "The cycles already deposit from 548 K in RPBE (solid C), and only the favouring of that solid keeps this from counting. How much of it would form wasn't calculated. At 275 °C rev-vdW-DF2 favours solid NiO after O2, by 0.42 eV an atom. The model keeps such atoms on top, for another dose to remove, so a real film may be less pure, or that solid. With no Hubbard U, rev-vdW-DF2 forms NiO from its elements with a static energy of -1.50 eV, 40% less in size than r²SCAN+rVV10's -2.51, so it may miss an oxide. The precursor's carbon has no sink in the model's main runs, so any that stays shuts the face, and limits the growth by assumption. A lack of deposition by the precursor alone, or a window's upper end, is therefore no sign that it's stable. In the other limit, if its carbon can also become graphite with no barrier, which may be too easy, the precursor alone first goes on depositing at 500 °C in rev-vdW-DF2. Only bare C atoms and chains become graphite, so any other fragments can jam the face, and delay that by over 100 K. NiO leaves as fast as its vapour pressure in the model allows at 550 to 650 °C in RPBE. That rate is an upper bound, and the pressure can be several powers of ten off, so any etching, onset or end of growth there is unsure. Each functional takes free Ni(tmeda)Cl2 at its own lowest spin, with 0 unpaired electrons in rev-vdW-DF2, but 2 in r²SCAN+rVV10 and 2 in RPBE. On the face they all began from rev-vdW-DF2's spin, so one that favours another may bind it too weakly, by up to several tenths of an eV.", "rev-vdW-DF2": 423.0, "r²SCAN+rVV10": 473.0, "optB88-vdW": 423.0, "RPBE": 598.0}, {"member": "NiCl2", "note": "With shared crowding, 398 K. The cycles already deposit from 348 K in r²SCAN+rVV10 (solid NiO), and only the favouring of that solid keeps this from counting. How much of it would form wasn't calculated. At 225 °C rev-vdW-DF2 favours solid NiCl2 after NiCl2, by 0.05 eV an atom; and NiO after O2, by 0.45 eV an atom. The model keeps such atoms on top, for another dose to remove, so a real film may be less pure, or that solid. For this halide the functionals may err downhill. rev-vdW-DF2's enthalpy of NiCl2(g) → Ni(s) + Cl2(g) at 25 °C is 0.29 eV, 63% under CCSD(T)'s 0.78 (which uses the metal's measured sublimation), and optB88-vdW's is near it. So their growth, above all by the precursor alone, may be false or begin too cold. With no Hubbard U, rev-vdW-DF2 forms NiO from its elements with a static energy of -1.50 eV, 40% less in size than r²SCAN+rVV10's -2.51, so it may miss an oxide. NiO leaves as fast as its vapour pressure in the model allows at 550 to 650 °C in RPBE. That rate is an upper bound, and the pressure can be several powers of ten off, so any etching, onset or end of growth there is unsure. In rev-vdW-DF2 NiCl2's dose is over 10,000 times its vapour pressure at 50 to 275 °C, so it would probably just condense there. The model doesn't let it, so any growth there may be false.", "rev-vdW-DF2": 348.0, "r²SCAN+rVV10": 373.0, "optB88-vdW": 373.0, "RPBE": 373.0}, {"member": "NiCp(NO)", "note": "With shared crowding, 398 K. The cycles already deposit from 448 K in optB88-vdW (solid C), and only the favouring of that solid keeps this from counting. How much of it would form wasn't calculated. At 300 °C rev-vdW-DF2 favours solid C after NiCp(NO), by 1.03 eV an atom; and NiO after O2, by 0.41 eV an atom. The model keeps such atoms on top, for another dose to remove, so a real film may be less pure, or that solid. With no Hubbard U, rev-vdW-DF2 forms NiO from its elements with a static energy of -1.50 eV, 40% less in size than r²SCAN+rVV10's -2.51, so it may miss an oxide. The precursor's carbon has no sink in the model's main runs, so any that stays shuts the face, and limits the growth by assumption. A lack of deposition by the precursor alone, or a window's upper end, is therefore no sign that it's stable. In the other limit, if its carbon can also become graphite with no barrier, which may be too easy, the precursor alone first goes on depositing at 300 °C in rev-vdW-DF2. Only bare C atoms and chains become graphite, so any other fragments can jam the face, and delay that by over 100 K. NiO leaves as fast as its vapour pressure in the model allows at 550 to 650 °C in RPBE. That rate is an upper bound, and the pressure can be several powers of ten off, so any etching, onset or end of growth there is unsure.", "rev-vdW-DF2": 448.0, "r²SCAN+rVV10": 398.0, "optB88-vdW": 498.0, "RPBE": 498.0}, {"member": "NiCp2", "note": "None up to 923 K in RPBE. With shared crowding, 523 K. The cycles already deposit from 323 K in rev-vdW-DF2 (solid C), 323 K in r²SCAN+rVV10 (solid C) and 323 K in optB88-vdW (solid C), and only the favouring of that solid keeps this from counting. How much of it would form wasn't calculated. At 300 °C rev-vdW-DF2 favours solid C after NiCp2, by 0.99 eV an atom; and NiO after O2, by 0.41 eV an atom. The model keeps such atoms on top, for another dose to remove, so a real film may be less pure, or that solid. With no Hubbard U, rev-vdW-DF2 forms NiO from its elements with a static energy of -1.50 eV, 40% less in size than r²SCAN+rVV10's -2.51, so it may miss an oxide. The precursor's carbon has no sink in the model's main runs, so any that stays shuts the face, and limits the growth by assumption. A lack of deposition by the precursor alone, or a window's upper end, is therefore no sign that it's stable. In the other limit, if its carbon can also become graphite with no barrier, which may be too easy, the precursor alone first goes on depositing at 275 °C in rev-vdW-DF2. Only bare C atoms and chains become graphite, so any other fragments can jam the face, and delay that by over 100 K. NiO leaves as fast as its vapour pressure in the model allows at 550 to 650 °C in RPBE. That rate is an upper bound, and the pressure can be several powers of ten off, so any etching, onset or end of growth there is unsure. At 100 °C in rev-vdW-DF2; 175 °C in r²SCAN+rVV10; 125 to 150 °C in optB88-vdW the cycles don't settle, but swing, and their mean is given. Such swings need the model's uniform layer, and may not be real.", "rev-vdW-DF2": 348.0, "r²SCAN+rVV10": 348.0, "optB88-vdW": 398.0}], "agreement": {"all methods but RPBE": {"on_each_member's_sign": {"agree": 12, "disagree": 0}, "on_each_pair's_order": {"agree": 15, "disagree": 3, "too_close_to_tell": 48}}, "all methods": {"on_each_member's_sign": {"agree": 12, "disagree": 0}, "on_each_pair's_order": {"agree": 15, "disagree": 3, "too_close_to_tell": 48}}, "r²SCAN+rVV10 against rev-vdW-DF2": {"on_each_member's_sign": {"agree": 12, "disagree": 0}, "on_each_pair's_order": {"agree": 22, "disagree": 0, "too_close_to_tell": 44}, "mean_difference": 10.4, "mean_absolute_difference_as_percent_of_the_mean_size": 5.8, "mean_absolute_difference_in_changes_between_members_as_percent_of_their_mean_size": 56.9}, "optB88-vdW against rev-vdW-DF2": {"on_each_member's_sign": {"agree": 12, "disagree": 0}, "on_each_pair's_order": {"agree": 29, "disagree": 0, "too_close_to_tell": 37}, "mean_difference": 27.1, "mean_absolute_difference_as_percent_of_the_mean_size": 6.9, "mean_absolute_difference_in_changes_between_members_as_percent_of_their_mean_size": 52.9}, "RPBE against rev-vdW-DF2": {"on_each_member's_sign": {"agree": 4, "disagree": 0}, "on_each_pair's_order": {"agree": 4, "disagree": 0, "too_close_to_tell": 2}, "mean_difference": 62.5, "mean_absolute_difference_as_percent_of_the_mean_size": 16.2, "mean_absolute_difference_in_changes_between_members_as_percent_of_their_mean_size": 122.2}}}, {"quantity": "the lowest temperature at which the precursor by itself goes on depositing its metal, or a carbide, nitride, oxide or phosphide of it, in K", "methods_and_checks": ["Our own mean-field simulations of thermal ALD on one face of the film, every 25 °C from 50 to 650 °C, with rate constants from plane-wave DFT: rev-vdW-DF2's structures and vibrations, and each functional's single points. Doses are 10 Pa of the precursor for 2 s and 100 Pa of each co-reactant for 10 s. optB88-vdW is close kin to rev-vdW-DF2, and RPBE has no dispersion, which can give a molecule a false barrier to landing. The model has only the film's own surface and buries free carbon only where a quantity says so, so it can miss the decomposition that ends a real window. It assumes that by-products never return, so that an uphill cycle can run, that a dose of Si or B limits itself, and that just one layer of a compound film can react in a cycle, and mixes freely. It also assumes that H and a co-reactant's own species don't crowd the precursor's, though in DFT's layers they do. Many windows rest on that, so a note gives rev-vdW-DF2's value with shared crowding where it differs. Each cycle has its own list of steps, whose choice can change a carbon-bearing precursor's growth hundreds of times, and decide whether there is any. A full layer can jam, since a step's products need their whole size in it, which can give a false lack of growth. Growth can be very sensitive to those sizes: making one residue 7% smaller cut one cycle's a hundredfold, and giving fragments that differ only in H their own sizes, in place of one, moved some onsets by over 200 K, in several functionals alike. Growth counts as the film's where it's near its composition, the precursor doesn't go on depositing with its residues, and no one foreign solid stays favoured, with over one atom a nm² of its foreign elements on the face, through all the doses (in unlimited growth, the precursor's) of the last cycle, or of most of the last ones where they swing. One usually is after some dose, so a real film may be impure. Growth doesn't count as self-limited where a longer dose of the precursor, or of a co-reactant with Al or Zn, was found to raise the deposit steeply, to several layers. All four functionals put every checked deposition from a halide, a carbonyl or RuO4 too far uphill, by about half of its enthalpy's mean size, so a lack of growth, or etching, may be false even where they agree. This model missed our pass mark against published processes (70% of each outcome right, and temperatures within 50 K, better than guessing their median and 75% in order). So did an earlier version, whose cases guided its changes. It ran at its own doses, on flat faces, and is fitted to no case, but wasn't built blind to any. Growth counted, self-limited or not, at any temperature that the paper tried, unless one foreign solid stayed favoured. The figures are rev-vdW-DF2's. Its new cases are too few for a pass. Of 6 processes that grew the metal, it grew it in 3, but all of those are just old cases with one more dose. In 6 that grew an oxide or a nitride, it grew no metal, but nothing else either. For 7 precursors, its temperatures of decomposition were a mean 219 K from the published ones (42% of the absolute temperature; +162 K with its sign), or 120 K (23%; +40 K) if their carbon can become graphite, against 85 K for guessing their median. Many of the published ones are only upper bounds, and one is disputed. On the old cases, which are no test of the changes, it grew the metal in 19 of the 24 that did (RPBE in 4, and rev-vdW-DF2 in 2 if every adsorbate crowds every other), and wrongly in 3 of the 11 that didn't. It was off by 78 K (16%; +58 K) in 18 lowest reported temperatures of growth, against 47 K for guessing, and by 267 K (50%; +255 K) in 8 of decomposition, or 126 K (24%; +37 K) with graphite, against 86 K. Temperatures outside 50 to 650 °C count as those ends, and without graphite 9 of the 15 precursors didn't decompose below 650 °C. Most of the processes that grew the metal burn the ligands of Ru, Rh or Ir, and none confirms the model's growth from a chloride, or of a silicide or an aluminide. The model also missed our pass mark on published processes for Co, Cu, Ni, Pt, W and four nitrides, with no silicide or aluminide among them. They were listed beforehand, but the model was then changed after runs on closely related cycles, and a few weren't calculated. In rev-vdW-DF2 it grew the metal in 13 of 15 that did (7 if every adsorbate crowds every other, and 4 in RPBE), though two of those were only a Cu precursor's own decomposition. The count stayed at 13 until more of nitrogen's steps were added, which made it 14, but that came after these results had been seen, so the gain is no test. It grew the metal in just 2 of 12 more that had been set aside as poorer tests. It grew a conducting nitride in 2 of 10 that did, and only from 450 °C. Of 28 that gave an oxide, another nitride or nothing, it wrongly grew the conductor in 11 (4 with that crowding), and nothing in 14. With O₂ or O₃ as the only co-reactant, all 12 processes of Co, Cu, Ni and W really gave oxides, but it gave the metal in 7. It was off by a mean 122 K (23% of the absolute temperature; +89 K with its sign) in 11 lowest reported temperatures of growth, most of all on the nitrides, against 79 K for guessing their median. In 11 temperatures of decomposition, many only bounds and none on Cu or Ni, it was off by 264 K (51%; +264 K), or 135 K (26%; +84 K) with graphite, against 66 K. Those figures count as 650 °C the 2 that didn't grow below that, and the 7 that didn't decompose (1 with graphite)."], "members": [{"member": "Ni(CH2CHCH2)2", "note": "No temperature can be given in RPBE. With shared crowding, 473 K. The precursor's carbon has no sink in the model's main runs, so any that stays shuts the face, and limits the growth by assumption. A lack of deposition by the precursor alone, or a window's upper end, is therefore no sign that it's stable. In the other limit, if its carbon can also become graphite with no barrier, which may be too easy, the precursor alone first goes on depositing at 150 °C in rev-vdW-DF2. Only bare C atoms and chains become graphite, so any other fragments can jam the face, and delay that by over 100 K.", "rev-vdW-DF2": 498.0, "r²SCAN+rVV10": 573.0, "optB88-vdW": 473.0}, {"member": "Ni(CH2CHCH2)Cp", "note": "No temperature can be given in RPBE. With shared crowding, 798 K. The precursor's carbon has no sink in the model's main runs, so any that stays shuts the face, and limits the growth by assumption. A lack of deposition by the precursor alone, or a window's upper end, is therefore no sign that it's stable. In the other limit, if its carbon can also become graphite with no barrier, which may be too easy, the precursor alone first goes on depositing at 300 °C in rev-vdW-DF2. Only bare C atoms and chains become graphite, so any other fragments can jam the face, and delay that by over 100 K.", "rev-vdW-DF2": 823.0, "r²SCAN+rVV10": 873.0, "optB88-vdW": 798.0}, {"member": "Ni(CO)4", "note": "Perhaps lower in RPBE. With no Hubbard U, rev-vdW-DF2 forms NiO from its elements with a static energy of -1.50 eV, 40% less in size than r²SCAN+rVV10's -2.51, so it may miss an oxide. The precursor's carbon has no sink in the model's main runs, so any that stays shuts the face, and limits the growth by assumption. A lack of deposition by the precursor alone, or a window's upper end, is therefore no sign that it's stable. In the other limit, if its carbon can also become graphite with no barrier, which may be too easy, the precursor alone first goes on depositing at 75 °C in rev-vdW-DF2. Only bare C atoms and chains become graphite, so any other fragments can jam the face, and delay that by over 100 K. Near or below the simulated amounts of O*, DFT's layers rebuild the face or react, so their saturation is unsure, and a real face may go on reacting.", "rev-vdW-DF2": 348.0, "r²SCAN+rVV10": 348.0, "optB88-vdW": 348.0, "RPBE": 323.0}, {"member": "Ni(EtCp)2", "note": "No temperature can be given in rev-vdW-DF2, r²SCAN+rVV10, optB88-vdW and RPBE. The precursor's carbon has no sink in the model's main runs, so any that stays shuts the face, and limits the growth by assumption. A lack of deposition by the precursor alone, or a window's upper end, is therefore no sign that it's stable. In the other limit, if its carbon can also become graphite with no barrier, which may be too easy, the precursor alone first goes on depositing at 350 °C in rev-vdW-DF2. Only bare C atoms and chains become graphite, so any other fragments can jam the face, and delay that by over 100 K."}, {"member": "Ni(Me-amd)2", "note": "No temperature can be given in rev-vdW-DF2, r²SCAN+rVV10, optB88-vdW and RPBE. The precursor's carbon has no sink in the model's main runs, so any that stays shuts the face, and limits the growth by assumption. A lack of deposition by the precursor alone, or a window's upper end, is therefore no sign that it's stable. In the other limit, if its carbon can also become graphite with no barrier, which may be too easy, the precursor alone first goes on depositing at 300 °C in rev-vdW-DF2. Only bare C atoms and chains become graphite, so any other fragments can jam the face, and delay that by over 100 K."}, {"member": "Ni(acac)2", "note": "No temperature can be given in rev-vdW-DF2, r²SCAN+rVV10, optB88-vdW and RPBE. With no Hubbard U, rev-vdW-DF2 forms NiO from its elements with a static energy of -1.50 eV, 40% less in size than r²SCAN+rVV10's -2.51, so it may miss an oxide. The precursor's carbon has no sink in the model's main runs, so any that stays shuts the face, and limits the growth by assumption. A lack of deposition by the precursor alone, or a window's upper end, is therefore no sign that it's stable. In the other limit, if its carbon can also become graphite with no barrier, which may be too easy, the precursor alone first goes on depositing at 225 °C in rev-vdW-DF2. Only bare C atoms and chains become graphite, so any other fragments can jam the face, and delay that by over 100 K."}, {"member": "Ni(dmap)2", "note": "No temperature can be given in r²SCAN+rVV10 and RPBE. With shared crowding, 473 K. With no Hubbard U, rev-vdW-DF2 forms NiO from its elements with a static energy of -1.50 eV, 40% less in size than r²SCAN+rVV10's -2.51, so it may miss an oxide. The precursor's carbon has no sink in the model's main runs, so any that stays shuts the face, and limits the growth by assumption. A lack of deposition by the precursor alone, or a window's upper end, is therefore no sign that it's stable. In the other limit, if its carbon can also become graphite with no barrier, which may be too easy, the precursor alone first goes on depositing at 150 °C in rev-vdW-DF2. Only bare C atoms and chains become graphite, so any other fragments can jam the face, and delay that by over 100 K.", "rev-vdW-DF2": 448.0, "optB88-vdW": 448.0}, {"member": "Ni(iPr-dad)2", "note": "No temperature can be given in rev-vdW-DF2, r²SCAN+rVV10, optB88-vdW and RPBE. The precursor's carbon has no sink in the model's main runs, so any that stays shuts the face, and limits the growth by assumption. A lack of deposition by the precursor alone, or a window's upper end, is therefore no sign that it's stable. In the other limit, if its carbon can also become graphite with no barrier, which may be too easy, the precursor alone first goes on depositing at 200 °C in rev-vdW-DF2. Only bare C atoms and chains become graphite, so any other fragments can jam the face, and delay that by over 100 K."}, {"member": "Ni(tmeda)Cl2", "note": "No temperature can be given in r²SCAN+rVV10. With shared crowding, 798 K. The precursor's carbon has no sink in the model's main runs, so any that stays shuts the face, and limits the growth by assumption. A lack of deposition by the precursor alone, or a window's upper end, is therefore no sign that it's stable. In the other limit, if its carbon can also become graphite with no barrier, which may be too easy, the precursor alone first goes on depositing at 500 °C in rev-vdW-DF2. Only bare C atoms and chains become graphite, so any other fragments can jam the face, and delay that by over 100 K. Each functional takes free Ni(tmeda)Cl2 at its own lowest spin, with 0 unpaired electrons in rev-vdW-DF2, but 2 in r²SCAN+rVV10 and 2 in RPBE. On the face they all began from rev-vdW-DF2's spin, so one that favours another may bind it too weakly, by up to several tenths of an eV.", "rev-vdW-DF2": 773.0, "optB88-vdW": 823.0, "RPBE": 623.0}, {"member": "NiCl2", "note": "For this halide the functionals may err downhill. rev-vdW-DF2's enthalpy of NiCl2(g) → Ni(s) + Cl2(g) at 25 °C is 0.29 eV, 63% under CCSD(T)'s 0.78 (which uses the metal's measured sublimation), and optB88-vdW's is near it. So their growth, above all by the precursor alone, may be false or begin too cold. In rev-vdW-DF2 NiCl2's dose is over 10,000 times its vapour pressure at 50 to 275 °C, so it would probably just condense there. The model doesn't let it, so any growth there may be false.", "rev-vdW-DF2": 598.0, "r²SCAN+rVV10": 923.0, "optB88-vdW": 623.0, "RPBE": 923.0}, {"member": "NiCp(NO)", "note": "With shared crowding, 823 K. With no Hubbard U, rev-vdW-DF2 forms NiO from its elements with a static energy of -1.50 eV, 40% less in size than r²SCAN+rVV10's -2.51, so it may miss an oxide. The precursor's carbon has no sink in the model's main runs, so any that stays shuts the face, and limits the growth by assumption. A lack of deposition by the precursor alone, or a window's upper end, is therefore no sign that it's stable. In the other limit, if its carbon can also become graphite with no barrier, which may be too easy, the precursor alone first goes on depositing at 300 °C in rev-vdW-DF2. Only bare C atoms and chains become graphite, so any other fragments can jam the face, and delay that by over 100 K.", "rev-vdW-DF2": 798.0, "r²SCAN+rVV10": 773.0, "optB88-vdW": 798.0, "RPBE": 673.0}, {"member": "NiCp2", "note": "No temperature can be given in rev-vdW-DF2, r²SCAN+rVV10, optB88-vdW and RPBE. The precursor's carbon has no sink in the model's main runs, so any that stays shuts the face, and limits the growth by assumption. A lack of deposition by the precursor alone, or a window's upper end, is therefore no sign that it's stable. In the other limit, if its carbon can also become graphite with no barrier, which may be too easy, the precursor alone first goes on depositing at 275 °C in rev-vdW-DF2. Only bare C atoms and chains become graphite, so any other fragments can jam the face, and delay that by over 100 K."}], "agreement": {"all methods but RPBE": {"on_each_member's_sign": {"agree": 7, "disagree": 0}, "on_each_pair's_order": {"agree": 15, "disagree": 2, "too_close_to_tell": 4}}, "all methods": {"on_each_member's_sign": {"agree": 7, "disagree": 0}, "on_each_pair's_order": {"agree": 14, "disagree": 3, "too_close_to_tell": 4}}, "optB88-vdW against rev-vdW-DF2": {"on_each_member's_sign": {"agree": 7, "disagree": 0}, "on_each_pair's_order": {"agree": 17, "disagree": 0, "too_close_to_tell": 4}, "mean_difference": 3.57, "mean_absolute_difference_as_percent_of_the_mean_size": 2.9, "mean_absolute_difference_in_changes_between_members_as_percent_of_their_mean_size": 13.5}, "r²SCAN+rVV10 against rev-vdW-DF2": {"on_each_member's_sign": {"agree": 5, "disagree": 0}, "on_each_pair's_order": {"agree": 7, "disagree": 2, "too_close_to_tell": 1}, "mean_difference": 85.0, "mean_absolute_difference_as_percent_of_the_mean_size": 15.5, "mean_absolute_difference_in_changes_between_members_as_percent_of_their_mean_size": 62.0}, "RPBE against rev-vdW-DF2": {"on_each_member's_sign": {"agree": 4, "disagree": 0}, "on_each_pair's_order": {"agree": 3, "disagree": 2, "too_close_to_tell": 1}, "mean_difference": 6.25, "mean_absolute_difference_as_percent_of_the_mean_size": 24.8, "mean_absolute_difference_in_changes_between_members_as_percent_of_their_mean_size": 100.0}}}, {"quantity": "the lowest temperature at which one dose of the precursor by itself leaves a C atom a nm² in broken ligands, in K", "methods_and_checks": ["Our own mean-field simulations of thermal ALD on one face of the film, every 25 °C from 50 to 650 °C, with rate constants from plane-wave DFT: rev-vdW-DF2's structures and vibrations, and each functional's single points. Doses are 10 Pa of the precursor for 2 s and 100 Pa of each co-reactant for 10 s. optB88-vdW is close kin to rev-vdW-DF2, and RPBE has no dispersion, which can give a molecule a false barrier to landing. The model has only the film's own surface and buries free carbon only where a quantity says so, so it can miss the decomposition that ends a real window. It assumes that by-products never return, so that an uphill cycle can run, that a dose of Si or B limits itself, and that just one layer of a compound film can react in a cycle, and mixes freely. It also assumes that H and a co-reactant's own species don't crowd the precursor's, though in DFT's layers they do. Many windows rest on that, so a note gives rev-vdW-DF2's value with shared crowding where it differs. Each cycle has its own list of steps, whose choice can change a carbon-bearing precursor's growth hundreds of times, and decide whether there is any. A full layer can jam, since a step's products need their whole size in it, which can give a false lack of growth. Growth can be very sensitive to those sizes: making one residue 7% smaller cut one cycle's a hundredfold, and giving fragments that differ only in H their own sizes, in place of one, moved some onsets by over 200 K, in several functionals alike. Growth counts as the film's where it's near its composition, the precursor doesn't go on depositing with its residues, and no one foreign solid stays favoured, with over one atom a nm² of its foreign elements on the face, through all the doses (in unlimited growth, the precursor's) of the last cycle, or of most of the last ones where they swing. One usually is after some dose, so a real film may be impure. Growth doesn't count as self-limited where a longer dose of the precursor, or of a co-reactant with Al or Zn, was found to raise the deposit steeply, to several layers. All four functionals put every checked deposition from a halide, a carbonyl or RuO4 too far uphill, by about half of its enthalpy's mean size, so a lack of growth, or etching, may be false even where they agree. This model missed our pass mark against published processes (70% of each outcome right, and temperatures within 50 K, better than guessing their median and 75% in order). So did an earlier version, whose cases guided its changes. It ran at its own doses, on flat faces, and is fitted to no case, but wasn't built blind to any. Growth counted, self-limited or not, at any temperature that the paper tried, unless one foreign solid stayed favoured. The figures are rev-vdW-DF2's. Its new cases are too few for a pass. Of 6 processes that grew the metal, it grew it in 3, but all of those are just old cases with one more dose. In 6 that grew an oxide or a nitride, it grew no metal, but nothing else either. For 7 precursors, its temperatures of decomposition were a mean 219 K from the published ones (42% of the absolute temperature; +162 K with its sign), or 120 K (23%; +40 K) if their carbon can become graphite, against 85 K for guessing their median. Many of the published ones are only upper bounds, and one is disputed. On the old cases, which are no test of the changes, it grew the metal in 19 of the 24 that did (RPBE in 4, and rev-vdW-DF2 in 2 if every adsorbate crowds every other), and wrongly in 3 of the 11 that didn't. It was off by 78 K (16%; +58 K) in 18 lowest reported temperatures of growth, against 47 K for guessing, and by 267 K (50%; +255 K) in 8 of decomposition, or 126 K (24%; +37 K) with graphite, against 86 K. Temperatures outside 50 to 650 °C count as those ends, and without graphite 9 of the 15 precursors didn't decompose below 650 °C. Most of the processes that grew the metal burn the ligands of Ru, Rh or Ir, and none confirms the model's growth from a chloride, or of a silicide or an aluminide. The model also missed our pass mark on published processes for Co, Cu, Ni, Pt, W and four nitrides, with no silicide or aluminide among them. They were listed beforehand, but the model was then changed after runs on closely related cycles, and a few weren't calculated. In rev-vdW-DF2 it grew the metal in 13 of 15 that did (7 if every adsorbate crowds every other, and 4 in RPBE), though two of those were only a Cu precursor's own decomposition. The count stayed at 13 until more of nitrogen's steps were added, which made it 14, but that came after these results had been seen, so the gain is no test. It grew the metal in just 2 of 12 more that had been set aside as poorer tests. It grew a conducting nitride in 2 of 10 that did, and only from 450 °C. Of 28 that gave an oxide, another nitride or nothing, it wrongly grew the conductor in 11 (4 with that crowding), and nothing in 14. With O₂ or O₃ as the only co-reactant, all 12 processes of Co, Cu, Ni and W really gave oxides, but it gave the metal in 7. It was off by a mean 122 K (23% of the absolute temperature; +89 K with its sign) in 11 lowest reported temperatures of growth, most of all on the nitrides, against 79 K for guessing their median. In 11 temperatures of decomposition, many only bounds and none on Cu or Ni, it was off by 264 K (51%; +264 K), or 135 K (26%; +84 K) with graphite, against 66 K. Those figures count as 650 °C the 2 that didn't grow below that, and the 7 that didn't decompose (1 with graphite)."], "members": [{"member": "Ni(CH2CHCH2)2", "note": "Perhaps lower in rev-vdW-DF2, r²SCAN+rVV10 and optB88-vdW. The precursor's carbon has no sink in the model's main runs, so any that stays shuts the face, and limits the growth by assumption. A lack of deposition by the precursor alone, or a window's upper end, is therefore no sign that it's stable. In the other limit, if its carbon can also become graphite with no barrier, which may be too easy, the precursor alone first goes on depositing at 150 °C in rev-vdW-DF2. Only bare C atoms and chains become graphite, so any other fragments can jam the face, and delay that by over 100 K.", "rev-vdW-DF2": 323.0, "r²SCAN+rVV10": 323.0, "optB88-vdW": 323.0, "RPBE": 923.0}, {"member": "Ni(CH2CHCH2)Cp", "note": "None up to 923 K in RPBE. Perhaps lower in rev-vdW-DF2, r²SCAN+rVV10 and optB88-vdW. The precursor's carbon has no sink in the model's main runs, so any that stays shuts the face, and limits the growth by assumption. A lack of deposition by the precursor alone, or a window's upper end, is therefore no sign that it's stable. In the other limit, if its carbon can also become graphite with no barrier, which may be too easy, the precursor alone first goes on depositing at 300 °C in rev-vdW-DF2. Only bare C atoms and chains become graphite, so any other fragments can jam the face, and delay that by over 100 K.", "rev-vdW-DF2": 323.0, "r²SCAN+rVV10": 323.0, "optB88-vdW": 323.0}, {"member": "Ni(CO)4", "note": "None up to 923 K in rev-vdW-DF2, r²SCAN+rVV10, optB88-vdW and RPBE. With no Hubbard U, rev-vdW-DF2 forms NiO from its elements with a static energy of -1.50 eV, 40% less in size than r²SCAN+rVV10's -2.51, so it may miss an oxide. The precursor's carbon has no sink in the model's main runs, so any that stays shuts the face, and limits the growth by assumption. A lack of deposition by the precursor alone, or a window's upper end, is therefore no sign that it's stable. In the other limit, if its carbon can also become graphite with no barrier, which may be too easy, the precursor alone first goes on depositing at 75 °C in rev-vdW-DF2. Only bare C atoms and chains become graphite, so any other fragments can jam the face, and delay that by over 100 K. Near or below the simulated amounts of O*, DFT's layers rebuild the face or react, so their saturation is unsure, and a real face may go on reacting."}, {"member": "Ni(EtCp)2", "note": "None up to 923 K in RPBE. Perhaps lower in rev-vdW-DF2, r²SCAN+rVV10 and optB88-vdW. The precursor's carbon has no sink in the model's main runs, so any that stays shuts the face, and limits the growth by assumption. A lack of deposition by the precursor alone, or a window's upper end, is therefore no sign that it's stable. In the other limit, if its carbon can also become graphite with no barrier, which may be too easy, the precursor alone first goes on depositing at 350 °C in rev-vdW-DF2. Only bare C atoms and chains become graphite, so any other fragments can jam the face, and delay that by over 100 K.", "rev-vdW-DF2": 323.0, "r²SCAN+rVV10": 323.0, "optB88-vdW": 323.0}, {"member": "Ni(Me-amd)2", "note": "None up to 923 K in RPBE. Perhaps lower in rev-vdW-DF2, r²SCAN+rVV10 and optB88-vdW. The precursor's carbon has no sink in the model's main runs, so any that stays shuts the face, and limits the growth by assumption. A lack of deposition by the precursor alone, or a window's upper end, is therefore no sign that it's stable. In the other limit, if its carbon can also become graphite with no barrier, which may be too easy, the precursor alone first goes on depositing at 300 °C in rev-vdW-DF2. Only bare C atoms and chains become graphite, so any other fragments can jam the face, and delay that by over 100 K.", "rev-vdW-DF2": 323.0, "r²SCAN+rVV10": 323.0, "optB88-vdW": 323.0}, {"member": "Ni(acac)2", "note": "None up to 923 K in RPBE. Perhaps lower in rev-vdW-DF2, r²SCAN+rVV10 and optB88-vdW. With no Hubbard U, rev-vdW-DF2 forms NiO from its elements with a static energy of -1.50 eV, 40% less in size than r²SCAN+rVV10's -2.51, so it may miss an oxide. The precursor's carbon has no sink in the model's main runs, so any that stays shuts the face, and limits the growth by assumption. A lack of deposition by the precursor alone, or a window's upper end, is therefore no sign that it's stable. In the other limit, if its carbon can also become graphite with no barrier, which may be too easy, the precursor alone first goes on depositing at 225 °C in rev-vdW-DF2. Only bare C atoms and chains become graphite, so any other fragments can jam the face, and delay that by over 100 K.", "rev-vdW-DF2": 323.0, "r²SCAN+rVV10": 323.0, "optB88-vdW": 323.0}, {"member": "Ni(dmap)2", "note": "None up to 923 K in RPBE. Perhaps lower in rev-vdW-DF2, r²SCAN+rVV10 and optB88-vdW. With no Hubbard U, rev-vdW-DF2 forms NiO from its elements with a static energy of -1.50 eV, 40% less in size than r²SCAN+rVV10's -2.51, so it may miss an oxide. The precursor's carbon has no sink in the model's main runs, so any that stays shuts the face, and limits the growth by assumption. A lack of deposition by the precursor alone, or a window's upper end, is therefore no sign that it's stable. In the other limit, if its carbon can also become graphite with no barrier, which may be too easy, the precursor alone first goes on depositing at 150 °C in rev-vdW-DF2. Only bare C atoms and chains become graphite, so any other fragments can jam the face, and delay that by over 100 K.", "rev-vdW-DF2": 323.0, "r²SCAN+rVV10": 323.0, "optB88-vdW": 323.0}, {"member": "Ni(iPr-dad)2", "note": "None up to 923 K in RPBE. Perhaps lower in rev-vdW-DF2, r²SCAN+rVV10 and optB88-vdW. The precursor's carbon has no sink in the model's main runs, so any that stays shuts the face, and limits the growth by assumption. A lack of deposition by the precursor alone, or a window's upper end, is therefore no sign that it's stable. In the other limit, if its carbon can also become graphite with no barrier, which may be too easy, the precursor alone first goes on depositing at 200 °C in rev-vdW-DF2. Only bare C atoms and chains become graphite, so any other fragments can jam the face, and delay that by over 100 K.", "rev-vdW-DF2": 323.0, "r²SCAN+rVV10": 323.0, "optB88-vdW": 323.0}, {"member": "Ni(tmeda)Cl2", "note": "With shared crowding, 723 K. The precursor's carbon has no sink in the model's main runs, so any that stays shuts the face, and limits the growth by assumption. A lack of deposition by the precursor alone, or a window's upper end, is therefore no sign that it's stable. In the other limit, if its carbon can also become graphite with no barrier, which may be too easy, the precursor alone first goes on depositing at 500 °C in rev-vdW-DF2. Only bare C atoms and chains become graphite, so any other fragments can jam the face, and delay that by over 100 K. Each functional takes free Ni(tmeda)Cl2 at its own lowest spin, with 0 unpaired electrons in rev-vdW-DF2, but 2 in r²SCAN+rVV10 and 2 in RPBE. On the face they all began from rev-vdW-DF2's spin, so one that favours another may bind it too weakly, by up to several tenths of an eV.", "rev-vdW-DF2": 698.0, "r²SCAN+rVV10": 773.0, "optB88-vdW": 748.0, "RPBE": 423.0}, {"member": "NiCp(NO)", "note": "Perhaps lower in rev-vdW-DF2, r²SCAN+rVV10 and optB88-vdW. With no Hubbard U, rev-vdW-DF2 forms NiO from its elements with a static energy of -1.50 eV, 40% less in size than r²SCAN+rVV10's -2.51, so it may miss an oxide. The precursor's carbon has no sink in the model's main runs, so any that stays shuts the face, and limits the growth by assumption. A lack of deposition by the precursor alone, or a window's upper end, is therefore no sign that it's stable. In the other limit, if its carbon can also become graphite with no barrier, which may be too easy, the precursor alone first goes on depositing at 300 °C in rev-vdW-DF2. Only bare C atoms and chains become graphite, so any other fragments can jam the face, and delay that by over 100 K.", "rev-vdW-DF2": 323.0, "r²SCAN+rVV10": 323.0, "optB88-vdW": 323.0, "RPBE": 448.0}, {"member": "NiCp2", "note": "None up to 923 K in RPBE. Perhaps lower in rev-vdW-DF2, r²SCAN+rVV10 and optB88-vdW. With shared crowding, 348 K. The precursor's carbon has no sink in the model's main runs, so any that stays shuts the face, and limits the growth by assumption. A lack of deposition by the precursor alone, or a window's upper end, is therefore no sign that it's stable. In the other limit, if its carbon can also become graphite with no barrier, which may be too easy, the precursor alone first goes on depositing at 275 °C in rev-vdW-DF2. Only bare C atoms and chains become graphite, so any other fragments can jam the face, and delay that by over 100 K.", "rev-vdW-DF2": 323.0, "r²SCAN+rVV10": 323.0, "optB88-vdW": 323.0}], "agreement": {"all methods but RPBE": {"on_each_member's_sign": {"agree": 10, "disagree": 0}, "on_each_pair's_order": {"agree": 9, "disagree": 0, "too_close_to_tell": 36}}, "all methods": {"on_each_member's_sign": {"agree": 10, "disagree": 0}, "on_each_pair's_order": {"agree": 7, "disagree": 1, "too_close_to_tell": 37}}, "r²SCAN+rVV10 against rev-vdW-DF2": {"on_each_member's_sign": {"agree": 10, "disagree": 0}, "on_each_pair's_order": {"agree": 9, "disagree": 0, "too_close_to_tell": 36}, "mean_difference": 7.5, "mean_absolute_difference_as_percent_of_the_mean_size": 2.1, "mean_absolute_difference_in_changes_between_members_as_percent_of_their_mean_size": 20.0}, "optB88-vdW against rev-vdW-DF2": {"on_each_member's_sign": {"agree": 10, "disagree": 0}, "on_each_pair's_order": {"agree": 9, "disagree": 0, "too_close_to_tell": 36}, "mean_difference": 5.0, "mean_absolute_difference_as_percent_of_the_mean_size": 1.4, "mean_absolute_difference_in_changes_between_members_as_percent_of_their_mean_size": 13.3}, "RPBE against rev-vdW-DF2": {"on_each_member's_sign": {"agree": 3, "disagree": 0}, "on_each_pair's_order": {"agree": 0, "disagree": 1, "too_close_to_tell": 2}, "mean_difference": 150.0, "mean_absolute_difference_as_percent_of_the_mean_size": 74.4, "mean_absolute_difference_in_changes_between_members_as_percent_of_their_mean_size": 233.3}}}, {"quantity": "the lowest temperature at which the precursor by itself goes on depositing if its carbon can also become graphite with no barrier, in K", "methods_and_checks": ["Our own mean-field simulations of thermal ALD on one face of the film, every 25 °C from 50 to 650 °C, with rate constants from plane-wave DFT: rev-vdW-DF2's structures and vibrations, and each functional's single points. Doses are 10 Pa of the precursor for 2 s and 100 Pa of each co-reactant for 10 s. optB88-vdW is close kin to rev-vdW-DF2, and RPBE has no dispersion, which can give a molecule a false barrier to landing. The model has only the film's own surface and buries free carbon only where a quantity says so, so it can miss the decomposition that ends a real window. It assumes that by-products never return, so that an uphill cycle can run, that a dose of Si or B limits itself, and that just one layer of a compound film can react in a cycle, and mixes freely. It also assumes that H and a co-reactant's own species don't crowd the precursor's, though in DFT's layers they do. Many windows rest on that, so a note gives rev-vdW-DF2's value with shared crowding where it differs. Each cycle has its own list of steps, whose choice can change a carbon-bearing precursor's growth hundreds of times, and decide whether there is any. A full layer can jam, since a step's products need their whole size in it, which can give a false lack of growth. Growth can be very sensitive to those sizes: making one residue 7% smaller cut one cycle's a hundredfold, and giving fragments that differ only in H their own sizes, in place of one, moved some onsets by over 200 K, in several functionals alike. Growth counts as the film's where it's near its composition, the precursor doesn't go on depositing with its residues, and no one foreign solid stays favoured, with over one atom a nm² of its foreign elements on the face, through all the doses (in unlimited growth, the precursor's) of the last cycle, or of most of the last ones where they swing. One usually is after some dose, so a real film may be impure. Growth doesn't count as self-limited where a longer dose of the precursor, or of a co-reactant with Al or Zn, was found to raise the deposit steeply, to several layers. All four functionals put every checked deposition from a halide, a carbonyl or RuO4 too far uphill, by about half of its enthalpy's mean size, so a lack of growth, or etching, may be false even where they agree. This model missed our pass mark against published processes (70% of each outcome right, and temperatures within 50 K, better than guessing their median and 75% in order). So did an earlier version, whose cases guided its changes. It ran at its own doses, on flat faces, and is fitted to no case, but wasn't built blind to any. Growth counted, self-limited or not, at any temperature that the paper tried, unless one foreign solid stayed favoured. The figures are rev-vdW-DF2's. Its new cases are too few for a pass. Of 6 processes that grew the metal, it grew it in 3, but all of those are just old cases with one more dose. In 6 that grew an oxide or a nitride, it grew no metal, but nothing else either. For 7 precursors, its temperatures of decomposition were a mean 219 K from the published ones (42% of the absolute temperature; +162 K with its sign), or 120 K (23%; +40 K) if their carbon can become graphite, against 85 K for guessing their median. Many of the published ones are only upper bounds, and one is disputed. On the old cases, which are no test of the changes, it grew the metal in 19 of the 24 that did (RPBE in 4, and rev-vdW-DF2 in 2 if every adsorbate crowds every other), and wrongly in 3 of the 11 that didn't. It was off by 78 K (16%; +58 K) in 18 lowest reported temperatures of growth, against 47 K for guessing, and by 267 K (50%; +255 K) in 8 of decomposition, or 126 K (24%; +37 K) with graphite, against 86 K. Temperatures outside 50 to 650 °C count as those ends, and without graphite 9 of the 15 precursors didn't decompose below 650 °C. Most of the processes that grew the metal burn the ligands of Ru, Rh or Ir, and none confirms the model's growth from a chloride, or of a silicide or an aluminide. The model also missed our pass mark on published processes for Co, Cu, Ni, Pt, W and four nitrides, with no silicide or aluminide among them. They were listed beforehand, but the model was then changed after runs on closely related cycles, and a few weren't calculated. In rev-vdW-DF2 it grew the metal in 13 of 15 that did (7 if every adsorbate crowds every other, and 4 in RPBE), though two of those were only a Cu precursor's own decomposition. The count stayed at 13 until more of nitrogen's steps were added, which made it 14, but that came after these results had been seen, so the gain is no test. It grew the metal in just 2 of 12 more that had been set aside as poorer tests. It grew a conducting nitride in 2 of 10 that did, and only from 450 °C. Of 28 that gave an oxide, another nitride or nothing, it wrongly grew the conductor in 11 (4 with that crowding), and nothing in 14. With O₂ or O₃ as the only co-reactant, all 12 processes of Co, Cu, Ni and W really gave oxides, but it gave the metal in 7. It was off by a mean 122 K (23% of the absolute temperature; +89 K with its sign) in 11 lowest reported temperatures of growth, most of all on the nitrides, against 79 K for guessing their median. In 11 temperatures of decomposition, many only bounds and none on Cu or Ni, it was off by 264 K (51%; +264 K), or 135 K (26%; +84 K) with graphite, against 66 K. Those figures count as 650 °C the 2 that didn't grow below that, and the 7 that didn't decompose (1 with graphite)."], "members": [{"member": "Ni(CH2CHCH2)2", "note": "With shared crowding, 448 K. The precursor's carbon has no sink in the model's main runs, so any that stays shuts the face, and limits the growth by assumption. A lack of deposition by the precursor alone, or a window's upper end, is therefore no sign that it's stable. In the other limit, if its carbon can also become graphite with no barrier, which may be too easy, the precursor alone first goes on depositing at 150 °C in rev-vdW-DF2. Only bare C atoms and chains become graphite, so any other fragments can jam the face, and delay that by over 100 K.", "rev-vdW-DF2": 423.0, "r²SCAN+rVV10": 423.0, "optB88-vdW": 423.0, "RPBE": 848.0}, {"member": "Ni(CH2CHCH2)Cp", "note": "No temperature can be given in RPBE. With shared crowding, 598 K. The precursor's carbon has no sink in the model's main runs, so any that stays shuts the face, and limits the growth by assumption. A lack of deposition by the precursor alone, or a window's upper end, is therefore no sign that it's stable. In the other limit, if its carbon can also become graphite with no barrier, which may be too easy, the precursor alone first goes on depositing at 300 °C in rev-vdW-DF2. Only bare C atoms and chains become graphite, so any other fragments can jam the face, and delay that by over 100 K.", "rev-vdW-DF2": 573.0, "r²SCAN+rVV10": 523.0, "optB88-vdW": 573.0}, {"member": "Ni(CO)4", "note": "Perhaps lower in RPBE. With no Hubbard U, rev-vdW-DF2 forms NiO from its elements with a static energy of -1.50 eV, 40% less in size than r²SCAN+rVV10's -2.51, so it may miss an oxide. The precursor's carbon has no sink in the model's main runs, so any that stays shuts the face, and limits the growth by assumption. A lack of deposition by the precursor alone, or a window's upper end, is therefore no sign that it's stable. In the other limit, if its carbon can also become graphite with no barrier, which may be too easy, the precursor alone first goes on depositing at 75 °C in rev-vdW-DF2. Only bare C atoms and chains become graphite, so any other fragments can jam the face, and delay that by over 100 K. Near or below the simulated amounts of O*, DFT's layers rebuild the face or react, so their saturation is unsure, and a real face may go on reacting.", "rev-vdW-DF2": 348.0, "r²SCAN+rVV10": 348.0, "optB88-vdW": 348.0, "RPBE": 323.0}, {"member": "Ni(EtCp)2", "note": "No temperature can be given in RPBE. The precursor's carbon has no sink in the model's main runs, so any that stays shuts the face, and limits the growth by assumption. A lack of deposition by the precursor alone, or a window's upper end, is therefore no sign that it's stable. In the other limit, if its carbon can also become graphite with no barrier, which may be too easy, the precursor alone first goes on depositing at 350 °C in rev-vdW-DF2. Only bare C atoms and chains become graphite, so any other fragments can jam the face, and delay that by over 100 K.", "rev-vdW-DF2": 623.0, "r²SCAN+rVV10": 598.0, "optB88-vdW": 623.0}, {"member": "Ni(Me-amd)2", "note": "No temperature can be given in RPBE. The precursor's carbon has no sink in the model's main runs, so any that stays shuts the face, and limits the growth by assumption. A lack of deposition by the precursor alone, or a window's upper end, is therefore no sign that it's stable. In the other limit, if its carbon can also become graphite with no barrier, which may be too easy, the precursor alone first goes on depositing at 300 °C in rev-vdW-DF2. Only bare C atoms and chains become graphite, so any other fragments can jam the face, and delay that by over 100 K.", "rev-vdW-DF2": 573.0, "r²SCAN+rVV10": 573.0, "optB88-vdW": 573.0}, {"member": "Ni(acac)2", "note": "No temperature can be given in RPBE. With no Hubbard U, rev-vdW-DF2 forms NiO from its elements with a static energy of -1.50 eV, 40% less in size than r²SCAN+rVV10's -2.51, so it may miss an oxide. The precursor's carbon has no sink in the model's main runs, so any that stays shuts the face, and limits the growth by assumption. A lack of deposition by the precursor alone, or a window's upper end, is therefore no sign that it's stable. In the other limit, if its carbon can also become graphite with no barrier, which may be too easy, the precursor alone first goes on depositing at 225 °C in rev-vdW-DF2. Only bare C atoms and chains become graphite, so any other fragments can jam the face, and delay that by over 100 K.", "rev-vdW-DF2": 498.0, "r²SCAN+rVV10": 473.0, "optB88-vdW": 473.0}, {"member": "Ni(dmap)2", "note": "No temperature can be given in RPBE. With shared crowding, 448 K. With no Hubbard U, rev-vdW-DF2 forms NiO from its elements with a static energy of -1.50 eV, 40% less in size than r²SCAN+rVV10's -2.51, so it may miss an oxide. The precursor's carbon has no sink in the model's main runs, so any that stays shuts the face, and limits the growth by assumption. A lack of deposition by the precursor alone, or a window's upper end, is therefore no sign that it's stable. In the other limit, if its carbon can also become graphite with no barrier, which may be too easy, the precursor alone first goes on depositing at 150 °C in rev-vdW-DF2. Only bare C atoms and chains become graphite, so any other fragments can jam the face, and delay that by over 100 K.", "rev-vdW-DF2": 423.0, "r²SCAN+rVV10": 448.0, "optB88-vdW": 423.0}, {"member": "Ni(iPr-dad)2", "note": "No temperature can be given in RPBE. With shared crowding, 498 K. The precursor's carbon has no sink in the model's main runs, so any that stays shuts the face, and limits the growth by assumption. A lack of deposition by the precursor alone, or a window's upper end, is therefore no sign that it's stable. In the other limit, if its carbon can also become graphite with no barrier, which may be too easy, the precursor alone first goes on depositing at 200 °C in rev-vdW-DF2. Only bare C atoms and chains become graphite, so any other fragments can jam the face, and delay that by over 100 K.", "rev-vdW-DF2": 473.0, "r²SCAN+rVV10": 498.0, "optB88-vdW": 498.0}, {"member": "Ni(tmeda)Cl2", "note": "With shared crowding, 798 K. The precursor's carbon has no sink in the model's main runs, so any that stays shuts the face, and limits the growth by assumption. A lack of deposition by the precursor alone, or a window's upper end, is therefore no sign that it's stable. In the other limit, if its carbon can also become graphite with no barrier, which may be too easy, the precursor alone first goes on depositing at 500 °C in rev-vdW-DF2. Only bare C atoms and chains become graphite, so any other fragments can jam the face, and delay that by over 100 K. Each functional takes free Ni(tmeda)Cl2 at its own lowest spin, with 0 unpaired electrons in rev-vdW-DF2, but 2 in r²SCAN+rVV10 and 2 in RPBE. On the face they all began from rev-vdW-DF2's spin, so one that favours another may bind it too weakly, by up to several tenths of an eV.", "rev-vdW-DF2": 773.0, "r²SCAN+rVV10": 898.0, "optB88-vdW": 773.0, "RPBE": 598.0}, {"member": "NiCp(NO)", "note": "With shared crowding, 598 K. With no Hubbard U, rev-vdW-DF2 forms NiO from its elements with a static energy of -1.50 eV, 40% less in size than r²SCAN+rVV10's -2.51, so it may miss an oxide. The precursor's carbon has no sink in the model's main runs, so any that stays shuts the face, and limits the growth by assumption. A lack of deposition by the precursor alone, or a window's upper end, is therefore no sign that it's stable. In the other limit, if its carbon can also become graphite with no barrier, which may be too easy, the precursor alone first goes on depositing at 300 °C in rev-vdW-DF2. Only bare C atoms and chains become graphite, so any other fragments can jam the face, and delay that by over 100 K.", "rev-vdW-DF2": 573.0, "r²SCAN+rVV10": 548.0, "optB88-vdW": 598.0, "RPBE": 573.0}, {"member": "NiCp2", "note": "No temperature can be given in RPBE. With shared crowding, 573 K. The precursor's carbon has no sink in the model's main runs, so any that stays shuts the face, and limits the growth by assumption. A lack of deposition by the precursor alone, or a window's upper end, is therefore no sign that it's stable. In the other limit, if its carbon can also become graphite with no barrier, which may be too easy, the precursor alone first goes on depositing at 275 °C in rev-vdW-DF2. Only bare C atoms and chains become graphite, so any other fragments can jam the face, and delay that by over 100 K.", "rev-vdW-DF2": 548.0, "r²SCAN+rVV10": 523.0, "optB88-vdW": 548.0}], "agreement": {"all methods but RPBE": {"on_each_member's_sign": {"agree": 11, "disagree": 0}, "on_each_pair's_order": {"agree": 42, "disagree": 0, "too_close_to_tell": 13}}, "all methods": {"on_each_member's_sign": {"agree": 11, "disagree": 0}, "on_each_pair's_order": {"agree": 39, "disagree": 2, "too_close_to_tell": 14}}, "r²SCAN+rVV10 against rev-vdW-DF2": {"on_each_member's_sign": {"agree": 11, "disagree": 0}, "on_each_pair's_order": {"agree": 43, "disagree": 0, "too_close_to_tell": 12}, "mean_difference": 2.27, "mean_absolute_difference_as_percent_of_the_mean_size": 5.6, "mean_absolute_difference_in_changes_between_members_as_percent_of_their_mean_size": 35.6}, "optB88-vdW against rev-vdW-DF2": {"on_each_member's_sign": {"agree": 11, "disagree": 0}, "on_each_pair's_order": {"agree": 46, "disagree": 0, "too_close_to_tell": 9}, "mean_difference": 2.27, "mean_absolute_difference_as_percent_of_the_mean_size": 1.3, "mean_absolute_difference_in_changes_between_members_as_percent_of_their_mean_size": 9.6}, "RPBE against rev-vdW-DF2": {"on_each_member's_sign": {"agree": 4, "disagree": 0}, "on_each_pair's_order": {"agree": 3, "disagree": 2, "too_close_to_tell": 1}, "mean_difference": 56.2, "mean_absolute_difference_as_percent_of_the_mean_size": 29.5, "mean_absolute_difference_in_changes_between_members_as_percent_of_their_mean_size": 128.1}}}, {"quantity": "the width of the film's window of self-limited growth up to 400 °C, in K (25 for each temperature in it)", "methods_and_checks": ["Our own mean-field simulations of thermal ALD on one face of the film, every 25 °C from 50 to 650 °C, with rate constants from plane-wave DFT: rev-vdW-DF2's structures and vibrations, and each functional's single points. Doses are 10 Pa of the precursor for 2 s and 100 Pa of each co-reactant for 10 s. optB88-vdW is close kin to rev-vdW-DF2, and RPBE has no dispersion, which can give a molecule a false barrier to landing. The model has only the film's own surface and buries free carbon only where a quantity says so, so it can miss the decomposition that ends a real window. It assumes that by-products never return, so that an uphill cycle can run, that a dose of Si or B limits itself, and that just one layer of a compound film can react in a cycle, and mixes freely. It also assumes that H and a co-reactant's own species don't crowd the precursor's, though in DFT's layers they do. Many windows rest on that, so a note gives rev-vdW-DF2's value with shared crowding where it differs. Each cycle has its own list of steps, whose choice can change a carbon-bearing precursor's growth hundreds of times, and decide whether there is any. A full layer can jam, since a step's products need their whole size in it, which can give a false lack of growth. Growth can be very sensitive to those sizes: making one residue 7% smaller cut one cycle's a hundredfold, and giving fragments that differ only in H their own sizes, in place of one, moved some onsets by over 200 K, in several functionals alike. Growth counts as the film's where it's near its composition, the precursor doesn't go on depositing with its residues, and no one foreign solid stays favoured, with over one atom a nm² of its foreign elements on the face, through all the doses (in unlimited growth, the precursor's) of the last cycle, or of most of the last ones where they swing. One usually is after some dose, so a real film may be impure. Growth doesn't count as self-limited where a longer dose of the precursor, or of a co-reactant with Al or Zn, was found to raise the deposit steeply, to several layers. All four functionals put every checked deposition from a halide, a carbonyl or RuO4 too far uphill, by about half of its enthalpy's mean size, so a lack of growth, or etching, may be false even where they agree. This model missed our pass mark against published processes (70% of each outcome right, and temperatures within 50 K, better than guessing their median and 75% in order). So did an earlier version, whose cases guided its changes. It ran at its own doses, on flat faces, and is fitted to no case, but wasn't built blind to any. Growth counted, self-limited or not, at any temperature that the paper tried, unless one foreign solid stayed favoured. The figures are rev-vdW-DF2's. Its new cases are too few for a pass. Of 6 processes that grew the metal, it grew it in 3, but all of those are just old cases with one more dose. In 6 that grew an oxide or a nitride, it grew no metal, but nothing else either. For 7 precursors, its temperatures of decomposition were a mean 219 K from the published ones (42% of the absolute temperature; +162 K with its sign), or 120 K (23%; +40 K) if their carbon can become graphite, against 85 K for guessing their median. Many of the published ones are only upper bounds, and one is disputed. On the old cases, which are no test of the changes, it grew the metal in 19 of the 24 that did (RPBE in 4, and rev-vdW-DF2 in 2 if every adsorbate crowds every other), and wrongly in 3 of the 11 that didn't. It was off by 78 K (16%; +58 K) in 18 lowest reported temperatures of growth, against 47 K for guessing, and by 267 K (50%; +255 K) in 8 of decomposition, or 126 K (24%; +37 K) with graphite, against 86 K. Temperatures outside 50 to 650 °C count as those ends, and without graphite 9 of the 15 precursors didn't decompose below 650 °C. Most of the processes that grew the metal burn the ligands of Ru, Rh or Ir, and none confirms the model's growth from a chloride, or of a silicide or an aluminide. The model also missed our pass mark on published processes for Co, Cu, Ni, Pt, W and four nitrides, with no silicide or aluminide among them. They were listed beforehand, but the model was then changed after runs on closely related cycles, and a few weren't calculated. In rev-vdW-DF2 it grew the metal in 13 of 15 that did (7 if every adsorbate crowds every other, and 4 in RPBE), though two of those were only a Cu precursor's own decomposition. The count stayed at 13 until more of nitrogen's steps were added, which made it 14, but that came after these results had been seen, so the gain is no test. It grew the metal in just 2 of 12 more that had been set aside as poorer tests. It grew a conducting nitride in 2 of 10 that did, and only from 450 °C. Of 28 that gave an oxide, another nitride or nothing, it wrongly grew the conductor in 11 (4 with that crowding), and nothing in 14. With O₂ or O₃ as the only co-reactant, all 12 processes of Co, Cu, Ni and W really gave oxides, but it gave the metal in 7. It was off by a mean 122 K (23% of the absolute temperature; +89 K with its sign) in 11 lowest reported temperatures of growth, most of all on the nitrides, against 79 K for guessing their median. In 11 temperatures of decomposition, many only bounds and none on Cu or Ni, it was off by 264 K (51%; +264 K), or 135 K (26%; +84 K) with graphite, against 66 K. Those figures count as 650 °C the 2 that didn't grow below that, and the 7 that didn't decompose (1 with graphite)."], "members": [{"member": "Ni(CH2CHCH2)2", "note": "With shared crowding, 100 K. The precursor's own deposition leaves 75 K of rev-vdW-DF2's window if its carbon can also become graphite with no barrier. At 175 °C rev-vdW-DF2 favours solid C after Ni(CH2CHCH2)2, by 1.19 eV an atom; and NiO after O2, by 0.48 eV an atom. The model keeps such atoms on top, for another dose to remove, so a real film may be less pure, or that solid. With no Hubbard U, rev-vdW-DF2 forms NiO from its elements with a static energy of -1.50 eV, 40% less in size than r²SCAN+rVV10's -2.51, so it may miss an oxide. The precursor's carbon has no sink in the model's main runs, so any that stays shuts the face, and limits the growth by assumption. A lack of deposition by the precursor alone, or a window's upper end, is therefore no sign that it's stable. In the other limit, if its carbon can also become graphite with no barrier, which may be too easy, the precursor alone first goes on depositing at 150 °C in rev-vdW-DF2. Only bare C atoms and chains become graphite, so any other fragments can jam the face, and delay that by over 100 K. NiO leaves as fast as its vapour pressure in the model allows at 550 to 650 °C in RPBE. That rate is an upper bound, and the pressure can be several powers of ten off, so any etching, onset or end of growth there is unsure.", "rev-vdW-DF2": 175.0, "r²SCAN+rVV10": 225.0, "optB88-vdW": 125.0, "RPBE": 0.0}, {"member": "Ni(CH2CHCH2)Cp", "note": "With shared crowding, 150 K. The precursor's own deposition leaves 100 K of rev-vdW-DF2's window if its carbon can also become graphite with no barrier. At 300 °C rev-vdW-DF2 favours solid C after Ni(CH2CHCH2)Cp, by 0.96 eV an atom; and NiO after O2, by 0.41 eV an atom. The model keeps such atoms on top, for another dose to remove, so a real film may be less pure, or that solid. With no Hubbard U, rev-vdW-DF2 forms NiO from its elements with a static energy of -1.50 eV, 40% less in size than r²SCAN+rVV10's -2.51, so it may miss an oxide. The precursor's carbon has no sink in the model's main runs, so any that stays shuts the face, and limits the growth by assumption. A lack of deposition by the precursor alone, or a window's upper end, is therefore no sign that it's stable. In the other limit, if its carbon can also become graphite with no barrier, which may be too easy, the precursor alone first goes on depositing at 300 °C in rev-vdW-DF2. Only bare C atoms and chains become graphite, so any other fragments can jam the face, and delay that by over 100 K. NiO leaves as fast as its vapour pressure in the model allows at 550 to 650 °C in RPBE. That rate is an upper bound, and the pressure can be several powers of ten off, so any etching, onset or end of growth there is unsure.", "rev-vdW-DF2": 225.0, "optB88-vdW": 200.0, "RPBE": 0.0}, {"member": "Ni(CO)4", "note": "With shared crowding, 0 K. At 75 °C rev-vdW-DF2 favours solid NiO after O2, by 0.54 eV an atom. The model keeps such atoms on top, for another dose to remove, so a real film may be less pure, or that solid. With no Hubbard U, rev-vdW-DF2 forms NiO from its elements with a static energy of -1.50 eV, 40% less in size than r²SCAN+rVV10's -2.51, so it may miss an oxide. The precursor's carbon has no sink in the model's main runs, so any that stays shuts the face, and limits the growth by assumption. A lack of deposition by the precursor alone, or a window's upper end, is therefore no sign that it's stable. In the other limit, if its carbon can also become graphite with no barrier, which may be too easy, the precursor alone first goes on depositing at 75 °C in rev-vdW-DF2. Only bare C atoms and chains become graphite, so any other fragments can jam the face, and delay that by over 100 K. NiO leaves as fast as its vapour pressure in the model allows at 550 to 650 °C in RPBE. That rate is an upper bound, and the pressure can be several powers of ten off, so any etching, onset or end of growth there is unsure. Near or below the simulated amounts of O*, DFT's layers rebuild the face or react, so their saturation is unsure, and a real face may go on reacting.", "r²SCAN+rVV10": 0.0, "RPBE": 0.0}, {"member": "Ni(EtCp)2", "note": "With shared crowding, 175 K. The precursor's own deposition leaves 200 K of rev-vdW-DF2's window if its carbon can also become graphite with no barrier. At 275 °C rev-vdW-DF2 favours solid C after Ni(EtCp)2, by 1.00 eV an atom; and NiO after O2, by 0.42 eV an atom. The model keeps such atoms on top, for another dose to remove, so a real film may be less pure, or that solid. With no Hubbard U, rev-vdW-DF2 forms NiO from its elements with a static energy of -1.50 eV, 40% less in size than r²SCAN+rVV10's -2.51, so it may miss an oxide. The precursor's carbon has no sink in the model's main runs, so any that stays shuts the face, and limits the growth by assumption. A lack of deposition by the precursor alone, or a window's upper end, is therefore no sign that it's stable. In the other limit, if its carbon can also become graphite with no barrier, which may be too easy, the precursor alone first goes on depositing at 350 °C in rev-vdW-DF2. Only bare C atoms and chains become graphite, so any other fragments can jam the face, and delay that by over 100 K. NiO leaves as fast as its vapour pressure in the model allows at 550 to 650 °C in RPBE. That rate is an upper bound, and the pressure can be several powers of ten off, so any etching, onset or end of growth there is unsure. At 75 °C in optB88-vdW the cycles don't settle, but swing, and their mean is given. Such swings need the model's uniform layer, and may not be real.", "rev-vdW-DF2": 275.0, "r²SCAN+rVV10": 300.0, "optB88-vdW": 300.0, "RPBE": 0.0}, {"member": "Ni(Me-amd)2", "note": "With shared crowding, 150 K. The precursor's own deposition leaves 150 K of rev-vdW-DF2's window if its carbon can also become graphite with no barrier. At 275 °C rev-vdW-DF2 favours solid C after Ni(Me-amd)2, by 0.73 eV an atom; and NiO after O2, by 0.42 eV an atom. The model keeps such atoms on top, for another dose to remove, so a real film may be less pure, or that solid. With no Hubbard U, rev-vdW-DF2 forms NiO from its elements with a static energy of -1.50 eV, 40% less in size than r²SCAN+rVV10's -2.51, so it may miss an oxide. The precursor's carbon has no sink in the model's main runs, so any that stays shuts the face, and limits the growth by assumption. A lack of deposition by the precursor alone, or a window's upper end, is therefore no sign that it's stable. In the other limit, if its carbon can also become graphite with no barrier, which may be too easy, the precursor alone first goes on depositing at 300 °C in rev-vdW-DF2. Only bare C atoms and chains become graphite, so any other fragments can jam the face, and delay that by over 100 K. NiO leaves as fast as its vapour pressure in the model allows at 550 to 650 °C in RPBE. That rate is an upper bound, and the pressure can be several powers of ten off, so any etching, onset or end of growth there is unsure. At 100 and 150 °C in r²SCAN+rVV10 the cycles don't settle, but swing, and their mean is given. Such swings need the model's uniform layer, and may not be real.", "rev-vdW-DF2": 275.0, "r²SCAN+rVV10": 250.0, "optB88-vdW": 275.0, "RPBE": 0.0}, {"member": "Ni(acac)2", "note": "With shared crowding, 275 K. The precursor's own deposition leaves 125 K of rev-vdW-DF2's window if its carbon can also become graphite with no barrier. At 250 °C rev-vdW-DF2 favours solid C after Ni(acac)2, by 0.91 eV an atom; and NiO after O2, by 0.43 eV an atom. The model keeps such atoms on top, for another dose to remove, so a real film may be less pure, or that solid. With no Hubbard U, rev-vdW-DF2 forms NiO from its elements with a static energy of -1.50 eV, 40% less in size than r²SCAN+rVV10's -2.51, so it may miss an oxide. The precursor's carbon has no sink in the model's main runs, so any that stays shuts the face, and limits the growth by assumption. A lack of deposition by the precursor alone, or a window's upper end, is therefore no sign that it's stable. In the other limit, if its carbon can also become graphite with no barrier, which may be too easy, the precursor alone first goes on depositing at 225 °C in rev-vdW-DF2. Only bare C atoms and chains become graphite, so any other fragments can jam the face, and delay that by over 100 K. NiO leaves as fast as its vapour pressure in the model allows at 550 to 650 °C in RPBE. That rate is an upper bound, and the pressure can be several powers of ten off, so any etching, onset or end of growth there is unsure.", "r²SCAN+rVV10": 300.0, "optB88-vdW": 300.0, "RPBE": 0.0}, {"member": "Ni(dmap)2", "note": "With shared crowding, 75 K. At 225 °C rev-vdW-DF2 favours solid C after Ni(dmap)2, by 0.92 eV an atom; and NiO after O2, by 0.45 eV an atom. The model keeps such atoms on top, for another dose to remove, so a real film may be less pure, or that solid. With no Hubbard U, rev-vdW-DF2 forms NiO from its elements with a static energy of -1.50 eV, 40% less in size than r²SCAN+rVV10's -2.51, so it may miss an oxide. The precursor's carbon has no sink in the model's main runs, so any that stays shuts the face, and limits the growth by assumption. A lack of deposition by the precursor alone, or a window's upper end, is therefore no sign that it's stable. In the other limit, if its carbon can also become graphite with no barrier, which may be too easy, the precursor alone first goes on depositing at 150 °C in rev-vdW-DF2. Only bare C atoms and chains become graphite, so any other fragments can jam the face, and delay that by over 100 K. NiO leaves as fast as its vapour pressure in the model allows at 550 to 650 °C in RPBE. That rate is an upper bound, and the pressure can be several powers of ten off, so any etching, onset or end of growth there is unsure.", "rev-vdW-DF2": 250.0, "r²SCAN+rVV10": 300.0, "optB88-vdW": 75.0, "RPBE": 0.0}, {"member": "Ni(iPr-dad)2", "note": "With shared crowding, 150 K. The precursor's own deposition leaves 0 K of rev-vdW-DF2's window if its carbon can also become graphite with no barrier. The model keeps such atoms on top, for another dose to remove, so a real film may be less pure, or that solid. With no Hubbard U, rev-vdW-DF2 forms NiO from its elements with a static energy of -1.50 eV, 40% less in size than r²SCAN+rVV10's -2.51, so it may miss an oxide. The precursor's carbon has no sink in the model's main runs, so any that stays shuts the face, and limits the growth by assumption. A lack of deposition by the precursor alone, or a window's upper end, is therefore no sign that it's stable. In the other limit, if its carbon can also become graphite with no barrier, which may be too easy, the precursor alone first goes on depositing at 200 °C in rev-vdW-DF2. Only bare C atoms and chains become graphite, so any other fragments can jam the face, and delay that by over 100 K. NiO leaves as fast as its vapour pressure in the model allows at 550 to 650 °C in RPBE. That rate is an upper bound, and the pressure can be several powers of ten off, so any etching, onset or end of growth there is unsure.", "rev-vdW-DF2": 200.0, "r²SCAN+rVV10": 200.0, "optB88-vdW": 175.0, "RPBE": 0.0}, {"member": "Ni(tmeda)Cl2", "note": "At 275 °C rev-vdW-DF2 favours solid NiO after O2, by 0.42 eV an atom. The model keeps such atoms on top, for another dose to remove, so a real film may be less pure, or that solid. With no Hubbard U, rev-vdW-DF2 forms NiO from its elements with a static energy of -1.50 eV, 40% less in size than r²SCAN+rVV10's -2.51, so it may miss an oxide. The precursor's carbon has no sink in the model's main runs, so any that stays shuts the face, and limits the growth by assumption. A lack of deposition by the precursor alone, or a window's upper end, is therefore no sign that it's stable. In the other limit, if its carbon can also become graphite with no barrier, which may be too easy, the precursor alone first goes on depositing at 500 °C in rev-vdW-DF2. Only bare C atoms and chains become graphite, so any other fragments can jam the face, and delay that by over 100 K. NiO leaves as fast as its vapour pressure in the model allows at 550 to 650 °C in RPBE. That rate is an upper bound, and the pressure can be several powers of ten off, so any etching, onset or end of growth there is unsure. Each functional takes free Ni(tmeda)Cl2 at its own lowest spin, with 0 unpaired electrons in rev-vdW-DF2, but 2 in r²SCAN+rVV10 and 2 in RPBE. On the face they all began from rev-vdW-DF2's spin, so one that favours another may bind it too weakly, by up to several tenths of an eV.", "rev-vdW-DF2": 275.0, "r²SCAN+rVV10": 225.0, "optB88-vdW": 275.0}, {"member": "NiCl2", "note": "With shared crowding, 275 K. At 225 °C rev-vdW-DF2 favours solid NiCl2 after NiCl2, by 0.05 eV an atom; and NiO after O2, by 0.45 eV an atom. The model keeps such atoms on top, for another dose to remove, so a real film may be less pure, or that solid. For this halide the functionals may err downhill. rev-vdW-DF2's enthalpy of NiCl2(g) → Ni(s) + Cl2(g) at 25 °C is 0.29 eV, 63% under CCSD(T)'s 0.78 (which uses the metal's measured sublimation), and optB88-vdW's is near it. So their growth, above all by the precursor alone, may be false or begin too cold. With no Hubbard U, rev-vdW-DF2 forms NiO from its elements with a static energy of -1.50 eV, 40% less in size than r²SCAN+rVV10's -2.51, so it may miss an oxide. NiO leaves as fast as its vapour pressure in the model allows at 550 to 650 °C in RPBE. That rate is an upper bound, and the pressure can be several powers of ten off, so any etching, onset or end of growth there is unsure. In rev-vdW-DF2 NiCl2's dose is over 10,000 times its vapour pressure at 50 to 275 °C, so it would probably just condense there. The model doesn't let it, so any growth there may be false."}, {"member": "NiCp(NO)", "note": "The precursor's own deposition leaves 125 K of rev-vdW-DF2's window if its carbon can also become graphite with no barrier. At 300 °C rev-vdW-DF2 favours solid C after NiCp(NO), by 1.03 eV an atom; and NiO after O2, by 0.41 eV an atom. The model keeps such atoms on top, for another dose to remove, so a real film may be less pure, or that solid. With no Hubbard U, rev-vdW-DF2 forms NiO from its elements with a static energy of -1.50 eV, 40% less in size than r²SCAN+rVV10's -2.51, so it may miss an oxide. The precursor's carbon has no sink in the model's main runs, so any that stays shuts the face, and limits the growth by assumption. A lack of deposition by the precursor alone, or a window's upper end, is therefore no sign that it's stable. In the other limit, if its carbon can also become graphite with no barrier, which may be too easy, the precursor alone first goes on depositing at 300 °C in rev-vdW-DF2. Only bare C atoms and chains become graphite, so any other fragments can jam the face, and delay that by over 100 K. NiO leaves as fast as its vapour pressure in the model allows at 550 to 650 °C in RPBE. That rate is an upper bound, and the pressure can be several powers of ten off, so any etching, onset or end of growth there is unsure.", "rev-vdW-DF2": 250.0, "r²SCAN+rVV10": 250.0, "optB88-vdW": 200.0, "RPBE": 200.0}, {"member": "NiCp2", "note": "With shared crowding, 175 K. The precursor's own deposition leaves 100 K of rev-vdW-DF2's window if its carbon can also become graphite with no barrier. At 300 °C rev-vdW-DF2 favours solid C after NiCp2, by 0.99 eV an atom; and NiO after O2, by 0.41 eV an atom. The model keeps such atoms on top, for another dose to remove, so a real film may be less pure, or that solid. With no Hubbard U, rev-vdW-DF2 forms NiO from its elements with a static energy of -1.50 eV, 40% less in size than r²SCAN+rVV10's -2.51, so it may miss an oxide. The precursor's carbon has no sink in the model's main runs, so any that stays shuts the face, and limits the growth by assumption. A lack of deposition by the precursor alone, or a window's upper end, is therefore no sign that it's stable. In the other limit, if its carbon can also become graphite with no barrier, which may be too easy, the precursor alone first goes on depositing at 275 °C in rev-vdW-DF2. Only bare C atoms and chains become graphite, so any other fragments can jam the face, and delay that by over 100 K. NiO leaves as fast as its vapour pressure in the model allows at 550 to 650 °C in RPBE. That rate is an upper bound, and the pressure can be several powers of ten off, so any etching, onset or end of growth there is unsure. At 100 °C in rev-vdW-DF2; 175 °C in r²SCAN+rVV10; 125 to 150 °C in optB88-vdW the cycles don't settle, but swing, and their mean is given. Such swings need the model's uniform layer, and may not be real.", "rev-vdW-DF2": 250.0, "r²SCAN+rVV10": 300.0, "optB88-vdW": 200.0, "RPBE": 0.0}]}]}